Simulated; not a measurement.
{"formula": "NbS2F2", "space_group": "P-1", "property": "phonon spectrum", "method": {"name": "harmonic phonons by finite displacements in r²SCAN+rVV10", "program": "The DFT code for the forces and phonopy 4.13 for the interpolation, with our own scripts for the force constants and sums", "known_error": "In our tests of r²SCAN on insulators without moments, the highest optical frequency at Γ, without any longitudinal shift, was typically 1.3% from the measured one (91 crystals) and the entropy at 298 K 1.2% (62), with nine in ten within about 6 and 4%, but one soft polar mode was 30% too low."}, "notes": ["The force constants are from frozen waves at 8 distinct wavevectors, on a superlattice that is at least 10 Å across.", "The LO–TO splitting is from Born charges and ε∞ found by perturbation theory with r²SCAN.", "The optical frequencies at Γ are without the shift of the longitudinal modes.", "The sums over the modes are given whether or not the crystal survives to each temperature, and leave out anharmonicity and thermal expansion.", "An instability between the calculated wavevectors could be missed, as could a weak one to a uniform strain.", "The Debye temperature is that of a Debye spectrum with the same mean frequency, and can lie far from the usual one, which rests on the sound waves.", "The dispersion's lines are in the reciprocal axes of the conventional cell, and run from Γ up to the wave that doubles the primitive cell. A point with * is interpolated, which is least sure for the lowest branches, and can make a real mode imaginary. At ζ = 0 the longitudinal modes have their shift for that direction.", "Wavevectors q are in the reciprocal axes of the conventional cell.", "The remaining notes are on the crystal's structure and ground state.", "The gap in r²SCAN+rVV10 is typically 20 to 30% too narrow, by our tests."], "caution": "Some of these results are doubtful; see the notes after them.", "structure": {"cell": {"a": 5.3, "b": 5.846, "c": 6.778, "alpha": 97.71, "beta": 109.86, "gamma": 116.85}, "sites": [["Nb", "2i", 0.1379, 0.2746, 0.5001], ["S", "2i", 0.2032, 0.9199, 0.3135], ["S", "2i", 0.2333, 0.1412, 0.8391], ["F", "2i", 0.2111, 0.6483, 0.6784], ["F", "2i", 0.3615, 0.4991, 0.3215]], "relaxed_in": "r²SCAN+rVV10", "starting_structure": "a guess, made by putting other elements into another crystal's structure, and relaxing or resizing it with learned potentials"}, "values": {"has_imaginary_modes": false, "highest_frequency_cm-1": 598, "optical_frequencies_at_gamma_cm-1": [121, 130, 157, 182, 210, 225, 235, 236, 262, 271, 294, 300, 303, 307, 329, 333, 348, 350, 357, 361, 384, 415, 431, 463, 466, 589, 591], "highest_longitudinal_frequency_at_gamma_cm-1": 594, "frequencies_at_zone_boundary_cm-1": {"q = (0, 0, 1/2)": [22, 34, 54, 122, 126, 149, 181, 212, 224, 235, 236, 263, 272, 296, 299, 302, 309, 328, 333, 349, 349, 357, 360, 384, 415, 436, 463, 468, 589, 595], "q = (1/2, 1/2, 0)": [69, 84, 96, 128, 146, 150, 172, 206, 214, 226, 229, 251, 268, 278, 293, 302, 313, 317, 347, 352, 366, 376, 387, 390, 403, 448, 467, 468, 583, 598], "q = (0, 1/2, 0)": [72, 82, 105, 131, 132, 182, 184, 198, 203, 229, 235, 253, 253, 272, 296, 304, 309, 324, 345, 360, 360, 362, 372, 381, 405, 463, 466, 513, 590, 590], "q = (1/2, 0, 1/2)": [73, 85, 94, 126, 148, 153, 172, 203, 215, 223, 224, 253, 271, 277, 297, 304, 314, 314, 348, 351, 365, 376, 389, 390, 403, 438, 464, 469, 588, 594], "q = (0, 1/2, 1/2)": [77, 79, 106, 132, 137, 182, 184, 196, 203, 228, 235, 250, 256, 270, 300, 304, 309, 324, 345, 356, 358, 361, 372, 381, 407, 462, 466, 504, 588, 592], "q = (1/2, 0, 0)": [77, 88, 90, 128, 146, 152, 172, 205, 217, 225, 225, 255, 266, 273, 298, 304, 314, 317, 346, 350, 366, 377, 390, 390, 405, 438, 464, 473, 584, 598], "q = (1/2, 1/2, 1/2)": [82, 87, 88, 129, 144, 151, 171, 208, 213, 225, 226, 252, 266, 274, 294, 308, 311, 317, 345, 352, 365, 377, 389, 390, 404, 429, 467, 470, 588, 594]}, "dispersion_cm-1": {"(ζ, 0, 0)": {"ζ = 0": [0, 0, 0, 121, 130, 157, 182, 210, 225, 235, 236, 262, 271, 294, 302, 303, 307, 329, 334, 350, 350, 357, 384, 390, 429, 459, 463, 466, 589, 591], "ζ = 1/4*": [43, 54, 104, 115, 133, 147, 178, 210, 216, 224, 236, 258, 268, 283, 300, 301, 315, 325, 344, 347, 355, 367, 383, 394, 419, 446, 464, 470, 586, 595], "ζ = 1/2": [77, 88, 90, 128, 146, 152, 172, 205, 217, 225, 225, 255, 266, 273, 298, 304, 314, 317, 346, 350, 366, 377, 390, 390, 405, 438, 464, 473, 584, 598]}, "(0, ζ, 0)": {"ζ = 0": [0, 0, 0, 121, 130, 157, 182, 210, 225, 235, 237, 262, 273, 294, 300, 303, 310, 329, 338, 348, 350, 357, 361, 384, 431, 463, 466, 515, 590, 591], "ζ = 1/4*": [37, 68, 106, 113, 126, 146, 189, 206, 214, 233, 241, 255, 270, 273, 295, 308, 316, 330, 342, 347, 355, 358, 363, 384, 422, 463, 466, 514, 590, 591], "ζ = 1/2": [72, 82, 105, 131, 132, 182, 184, 198, 203, 229, 235, 253, 253, 272, 296, 304, 309, 324, 345, 360, 360, 362, 372, 381, 405, 463, 466, 513, 590, 590]}, "(0, 0, ζ)": {"ζ = 0": [0, 0, 0, 121, 130, 157, 182, 210, 225, 235, 237, 262, 271, 294, 301, 303, 308, 329, 333, 349, 350, 357, 361, 384, 415, 441, 463, 466, 591, 593], "ζ = 1/4*": [15, 22, 38, 121, 128, 154, 181, 211, 225, 235, 236, 262, 272, 295, 300, 302, 308, 329, 333, 349, 350, 356, 360, 384, 415, 438, 463, 467, 590, 594], "ζ = 1/2": [22, 34, 54, 122, 126, 149, 181, 212, 224, 235, 236, 263, 272, 296, 299, 302, 309, 328, 333, 349, 349, 357, 360, 384, 415, 436, 463, 468, 589, 595]}}, "density_of_states": {"bin_width_cm-1": 40, "percent_of_modes": [1, 4, 7, 8, 4, 13, 10, 11, 12, 11, 4, 8, 1, 0, 7]}, "mean_frequency_cm-1": 297, "mean_frequency_by_element_cm-1": {"Nb": 256, "S": 292, "F": 322}, "debye_temperature_of_the_mean_frequency_K": 570, "widest_gap_cm-1": 57, "branch_groups": [{"branches": 28, "range_cm-1": [0, 526], "kinetic_energy_percent": {"F": 43, "S": 36, "Nb": 21}}, {"branches": 2, "range_cm-1": [583, 598], "kinetic_energy_percent": {"S": 98}}], "zero_point_energy_meV_per_atom": 55.2, "vibrational_free_energy_meV_per_atom": {"50 K": 55, "100 K": 53, "200 K": 43, "298 K": 25, "600 K": -70, "1000 K": -254}, "vibrational_entropy_J_per_K_mol_atoms": {"50 K": 1.5, "100 K": 5.3, "200 K": 14.2, "298 K": 21.8, "600 K": 37.5, "1000 K": 49.9}, "isochoric_heat_capacity_J_per_K_mol_atoms": {"50 K": 3.0, "100 K": 8.7, "200 K": 17.1, "298 K": 20.7, "600 K": 23.7, "1000 K": 24.5}, "isochoric_specific_heat_at_298_K_J_per_g_K": 0.53, "mean_on_site_force_constant_N_per_m": {"Nb": 450, "S": 209, "F": 130}, "rms_displacement_along_one_axis_at_298_K_Å": {"Nb": 0.079, "S": 0.104, "F": 0.101}, "rms_displacement_along_one_axis_at_0_K_Å": {"Nb": 0.034, "S": 0.052, "F": 0.058}, "rms_displacement_by_axis_at_298_K_Å": {"Nb": {"a": 0.075, "b": 0.067, "c": 0.09}, "S": {"a": 0.102, "b": 0.096, "c": 0.108}, "F": {"a": 0.098, "b": 0.094, "c": 0.111}}}, "ground_state": {"method": "r²SCAN+rVV10", "program": "dft", "energy_above_hull_meV_per_atom": 14, "magnetic_order": "none"}, "notes_on_the_results": {"notes": ["The zone's boundary is listed only where a wave doubles the cell. The softest mode there has 49% of its kinetic energy on Nb, 32% on S and 19% on F, and moves the atoms mostly along a.", "The displacements are rough, since they rest on long waves that slide layers, chains or molecules past one another."]}, "run_times": {"this_property": ["r²SCAN+rVV10 single point, 145 runs: from 7 s (10 atoms, 192 k-points) to 21 s (20 atoms, 96 k-points) on 16 vCPUs, summing to 34 min.", "r²SCAN DFPT permittivity and Born charges with their ground state (10 atoms, 100 k-points, further k-points of its own for the field's response): 19 s on 16 vCPUs (AMD EPYC).", "phonopy, phonon spectrum and thermal properties from given force constants (10 atoms): 5 s on 4 vCPUs (AMD EPYC).", "phonopy, phonon density of states from given force constants (10 atoms): 3 s on 4 vCPUs (AMD EPYC).", "phonopy, phonon dispersion from given force constants (10 atoms): 2 s on 4 vCPUs (AMD EPYC).", "Together these used 9.1 vCPU-hours."]}}